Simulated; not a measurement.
{"material": "amorphous Si₅₈Al₂₄La₉Ta₉ oxynitride with 27% N", "family": "silicate, aluminate and oxynitride glasses", "design": {"Al": 24, "Mg": 0, "Sr": 0, "La": 9, "Y": 0, "Sc": 0, "Ta": 9, "Ti": 0, "nitrogen": 27}, "nominal_atomic_percent": {"Si": 21.83, "Al": 9.04, "La": 3.39, "Ta": 3.39, "O": 45.52, "N": 16.84}, "method": "One small cell of this glass, which a learned potential quenched from the melt. r²SCAN in the DFT code relaxed the atoms without spin, in a cell whose volume the potential had set, and HSE06 was run on the result. A gap lies between a cell's highest filled and lowest empty levels at Γ, so tail and defect states count. The formation energy is from the elements' crystals and O₂ and N₂ molecules, with no correction. The quench is many orders of magnitude faster than any real melt's, and the glass has no hydrogen or pores, so a deposited film may be denser or lighter. This composition may crystallise, unmix or lose nitrogen when it is really melted.", "check_against_measurements": "None of these values has been checked against measurements.", "atoms_in_the_cell": {"Al": 8, "La": 3, "N": 13, "O": 36, "Si": 17, "Ta": 2}, "shows_crystalline_order": false, "formation_energy_ev_per_atom": -2.512, "r2scan_gap_ev": 2.832, "hse06_gap_ev": 3.782, "relaxation": {"converged": true, "steps": 9, "energy_change_ev": -0.147, "largest_force_left_ev_per_angstrom": 0.018}, "structure_from_the_learned_potential": {"cubic_cell_side_angstrom": 10.149, "positions_angstrom": {"Al": [[6.271, 0.375, 1.6], [2.484, 4.82, 0.414], [1.153, 8.454, 4.476], [1.847, 0.29, 1.876], [9.11, 9.14, 7.042], [9.809, 3.899, 2.039], [6.938, 2.747, 9.794], [9.12, 6.847, 9.786]], "La": [[5.836, 0.28, 8.004], [4.488, 9.833, 4.364], [4.839, 3.119, 2.668]], "N": [[3.528, 1.171, 8.872], [1.095, 4.819, 1.648], [7.771, 5.064, 6.707], [8.648, 1.945, 9.832], [7.546, 6.801, 0.623], [6.134, 1.296, 3.228], [10.116, 9.319, 5.547], [2.637, 3.758, 6.294], [3.027, 6.189, 6.751], [2.392, 8.787, 8.123], [0.457, 7.392, 0.552], [5.631, 1.627, 0.358], [0.708, 0.641, 8.42]], "O": [[2.838, 6.482, 1.266], [7.756, 8.07, 6.687], [5.89, 5.575, 2.517], [6.087, 6.58, 8.484], [0.852, 1.976, 5.121], [0.383, 5.298, 6.828], [5.939, 6.879, 4.832], [3.476, 2.076, 4.317], [4.808, 8.299, 6.8], [9.776, 2.19, 2.134], [6.538, 2.879, 8.023], [4.832, 7.33, 0.359], [2.003, 4.821, 8.905], [2.685, 8.415, 5.344], [8.4, 0.545, 7.544], [0.405, 0.166, 0.835], [6.605, 9.003, 9.495], [5.304, 4.722, 6.483], [2.564, 8.971, 1.108], [8.011, 0.111, 1.561], [2.794, 0.88, 6.409], [3.106, 1.438, 1.547], [8.658, 1.156, 4.435], [3.707, 3.548, 0.457], [4.081, 7.515, 3.106], [6.691, 4.152, 0.618], [9.571, 8.239, 8.582], [4.07, 5.121, 4.263], [4.971, 9.335, 1.922], [1.039, 7.221, 3.272], [8.428, 4.844, 2.411], [6.309, 0.355, 5.653], [1.151, 10.114, 3.491], [9.472, 3.034, 7.553], [6.81, 2.894, 5.312], [9.146, 5.283, 9.036]], "Si": [[1.228, 6.522, 1.826], [9.215, 4.663, 7.565], [9.407, 1.584, 8.334], [3.796, 4.933, 5.881], [3.932, 1.897, 0.146], [6.285, 7.48, 9.855], [2.412, 2.238, 5.523], [3.209, 7.9, 6.837], [1.889, 4.997, 7.337], [9.158, 1.107, 1.074], [2.34, 0.464, 7.95], [0.023, 0.626, 4.697], [7.061, 1.391, 4.621], [5.021, 6.333, 3.645], [3.915, 8.028, 1.484], [6.667, 3.77, 6.668], [7.221, 5.392, 1.491]], "Ta": [[0.998, 8.895, 9.576], [6.559, 6.725, 6.677]]}}, "structure_relaxed_by_dft": {"cubic_cell_side_angstrom": 10.149, "positions_angstrom": {"Al": [[6.259, 0.342, 1.552], [2.486, 4.796, 0.405], [1.151, 8.453, 4.475], [1.815, 0.3, 1.867], [9.16, 9.193, 7.089], [9.839, 3.887, 2.03], [6.905, 2.763, 9.795], [9.102, 6.822, 9.801]], "La": [[5.764, 0.297, 8.006], [4.525, 9.812, 4.341], [4.858, 3.122, 2.666]], "N": [[3.452, 1.148, 8.907], [1.129, 4.81, 1.667], [7.788, 5.061, 6.693], [8.623, 1.964, 9.831], [7.531, 6.819, 0.651], [6.131, 1.269, 3.214], [10.145, 9.336, 5.571], [2.656, 3.747, 6.312], [3.043, 6.176, 6.791], [2.352, 8.774, 8.111], [0.457, 7.332, 0.531], [5.601, 1.63, 0.356], [0.638, 0.593, 8.367]], "O": [[2.849, 6.483, 1.233], [7.824, 8.055, 6.664], [5.92, 5.555, 2.566], [6.225, 6.682, 8.473], [0.873, 1.981, 5.121], [0.395, 5.312, 6.826], [5.932, 6.961, 4.823], [3.511, 2.066, 4.341], [4.8, 8.32, 6.837], [9.807, 2.176, 2.107], [6.527, 2.888, 8.015], [4.819, 7.346, 0.3], [1.955, 4.793, 8.913], [2.685, 8.384, 5.353], [8.35, 0.567, 7.525], [0.388, 0.156, 0.804], [6.583, 9.089, 9.576], [5.326, 4.736, 6.488], [2.537, 8.968, 1.094], [8.009, 0.128, 1.583], [2.798, 0.872, 6.426], [3.083, 1.441, 1.567], [8.672, 1.168, 4.432], [3.714, 3.543, 0.45], [4.088, 7.49, 3.067], [6.66, 4.148, 0.647], [9.539, 8.24, 8.627], [4.085, 5.132, 4.285], [4.938, 9.331, 1.898], [1.068, 7.227, 3.256], [8.466, 4.847, 2.366], [6.315, 0.336, 5.638], [1.157, 10.111, 3.493], [9.469, 3.035, 7.532], [6.788, 2.875, 5.305], [9.116, 5.268, 9.035]], "Si": [[1.252, 6.51, 1.824], [9.235, 4.663, 7.559], [9.364, 1.591, 8.333], [3.81, 4.93, 5.902], [3.901, 1.894, 0.154], [6.308, 7.543, 9.876], [2.437, 2.224, 5.531], [3.209, 7.898, 6.848], [1.896, 4.985, 7.346], [9.142, 1.107, 1.057], [2.286, 0.457, 7.946], [0.035, 0.63, 4.701], [7.065, 1.375, 4.613], [5.034, 6.339, 3.661], [3.905, 8.013, 1.451], [6.674, 3.762, 6.656], [7.222, 5.393, 1.499]], "Ta": [[0.998, 8.862, 9.6], [6.622, 6.739, 6.662]]}}, "run_times": ["a learned potential's quench at 7 K/ps in LAMMPS, 4 melts to a run, 4 runs (398 to 399 atoms): 3,534 to 5,071 s each on 4 vCPUs (AMD EPYC).", "a learned potential's quench of 6 small cells in LAMMPS (80 atoms): 227 s on 4 vCPUs (AMD EPYC).", "r²SCAN relaxation, 6 runs (79 to 80 atoms): 36 to 95 s each on 16 vCPUs (Intel Xeon).", "r²SCAN single point, 6 runs (79 to 80 atoms): 11 to 16 s each on 16 vCPUs (Intel Xeon).", "HSE06 single point, 6 runs (79 to 80 atoms): 17 to 39 s each on 16 vCPUs (Intel Xeon)."]}